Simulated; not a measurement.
{"formula": "LaYV2O8", "space_group": "I-4m2", "property": "orbital make-up of the electronic states", "method": {"name": "r²SCAN, with Löwdin's projections of the states", "program": "our DFT code", "known_error": "In our tests on 61 crystals, our DFT code and VASP agreed within 0.05 eV on a centre and 1 point on a share nine times in ten, but another choice of orbitals often changes a share by 10 to 60% of itself, and typically moves a centre by 0.1 eV, or by 0.3 for an early metal's d and 0.7 for a metal's p."}, "notes": ["Our DFT code projects the states on free atoms' orbitals, made orthogonal by Löwdin's method, and our own script averages over energy, so counts and shares are approximate.", "A shell's centre is the mean energy of the middle 80% of its filled states, over all its element's atoms, and its marks are the means around their 10% and 90% points. Its count includes its share of the bonds, so a formally empty shell has one too.", "What a shell has below the lowest energy that is counted, as in the 2s bands of N, O and F, is left out, so its count can be short.", "Energies are from the valence-band top, and states are counted down to −12 eV. A shell may have gaps between its marks, so its centre is a mean and needn't be a level. Weight in a distant band can pull a mark far out, and the centre too.", "The shares of the highest filled and the lowest empty state are means over any states that are degenerate with them. Those within 0.3 eV can differ, since a flatter band nearby can outweigh that state.", "The rest of the states lies in shells that aren't named, such as most elements' outer s, or in no orbital, as between the atoms. Most metals' empty p shells aren't projected on, so their neighbours' counts and shares take in part of that weight.", "The d shells of La and Y are wide enough to take in part of the neighbours' states, so their weight in the filled states can be too high.", "The f shell of La is empty in the free atom, so its count is mixed in from other states, and its weight in the filled states depends much on the projection.", "The remaining notes are on the crystal's structure and ground state.", "In our tests on thirteen oxides of pentavalent V, the gap in r²SCAN was from 13% narrower than the measured one to 30% wider, and more often wider."], "values": {"filled_shells": {"La 5d": {"electrons_per_atom": 1.1, "centre_eV": -2.43, "lower_mark_eV": -3.6, "upper_mark_eV": -0.9}, "La 4f": {"electrons_per_atom": 0.2, "centre_eV": -1.46, "lower_mark_eV": -2.9, "upper_mark_eV": -0.4}, "Y 4d": {"electrons_per_atom": 1.1, "centre_eV": -2.42, "lower_mark_eV": -3.5, "upper_mark_eV": -1.0}, "V 3d": {"electrons_per_atom": 2.9, "centre_eV": -2.87, "lower_mark_eV": -3.6, "upper_mark_eV": -1.9}, "O 2p": {"electrons_per_atom": 4.8, "centre_eV": -1.81, "lower_mark_eV": -3.4, "upper_mark_eV": -0.4}}, "shares_within_0.3_eV_of_the_valence_band_top_percent": {"O 2p": 97, "the rest": 2}, "shares_within_0.3_eV_of_the_conduction_band_bottom_percent": {"V 3d": 67, "O 2p": 12, "Y 4d": 10, "La 5d": 9, "La 4f": 1, "the rest": 1}, "shares_of_the_highest_filled_state_percent": {"O 2p": 96, "the rest": 2}, "shares_of_the_lowest_empty_state_percent": {"V 3d": 69, "Y 4d": 12, "La 5d": 11, "O 2p": 8, "the rest": 1}}, "structure": {"cell": {"a": 7.304, "c": 6.412}, "sites": [["La", "2a", 0, 0, 0], ["Y", "2c", 0, 0.5, 0.25], ["V", "2b", 0, 0, 0.5], ["V", "2d", 0, 0.5, 0.75], ["O", "8i", 0.1848, 0, 0.6645], ["O", "8i", 0.3242, 0, 0.0747]], "relaxed_in": "r²SCAN", "starting_structure": "a guess, made by putting other elements into another crystal's structure, and relaxing or resizing it with learned potentials"}, "ground_state": {"method": "r²SCAN", "program": "our DFT code", "energy_above_hull_meV_per_atom": 18, "magnetic_order": "none"}, "run_times": {"this_property": ["Our DFT code, r²SCAN single point with density of states (12 atoms, 5×5×5 k-mesh, 12×12×12 k-mesh for the density of states): 14 s on 16 vCPUs (AMD EPYC)."]}}